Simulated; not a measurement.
{"material": "I-4 Cu₂ZnGeTe₄(100) on C2/m Sb₂AsS₂(20-1)", "family": "junctions of semiconductors and insulators", "design": {"substrate": "Sb2AsS2", "film": "Cu2ZnGeTe4", "fit": 1}, "method": "One abrupt interface between two stoichiometric slabs in vacuum, at 0 K, with the film strained to the substrate. Indices are on the axes of each space group's standard setting. Each crystal was relaxed beforehand in r²SCAN+rVV10 in VASP. The learned potential PET-MAD ranked its faces and endings, and with D3 chose the arrangement, and but for magnetic metals and some other magnets set the film's thinning and inner displacements and each slab's far face, which DFT holds as they are. r²SCAN+rVV10 in our DFT code (PAW, 480 eV, dipole correction) relaxed up to 6 Å on each side of the interface, and the same atoms of each slab alone, for up to three pairs of endings. The values are those of the pair with the highest work of separation less the cost of its two cuts, which is the potential's less what the bare slabs gain in DFT. Band edges are those of the unstrained bulk crystals in HSE06, plus any spin–orbit shift from r²SCAN in VASP, lined up by the atoms' potentials in each slab's middle, and followed to the interface along any field there.", "check_against_measurements": {"summary": "The valence offsets were compared with published measurements on 103 pairs, whatever face was measured, and the conduction offsets on 40, many of them derived from measured gaps. They were 0.91 and 0.93 eV off (root mean square). Half of the valence offsets were within 0.38 eV, but 19 missed by over 1 eV, and the worst by 3.9 eV. Sorted afterwards, those with a face that is said to be made neutral by a partly filled plane, or with a warning of a field, did no better than predicting no change, and those with a gap of over 6 eV were about 1.2 eV off. The work and the dipole are unchecked. About a fifth of the library was added after this comparison: most of its magnets, ordered alloys and semimetals, every crystal of over 24 atoms, and those with Pr, Nd or a noble gas.", "properties": {"valence offset": {"bar": "missed, with a mean error in a change of 0.92 eV, against a bar of 0.35 and 1.76 for predicting no change", "least_change_taken_as_resolved": "0.95 eV"}, "conduction offset": {"bar": "missed, with a mean error in a change of 0.70 eV, against a bar of 0.35 and 1.42 for predicting no change", "least_change_taken_as_resolved": "0.95 eV"}}}, "warnings": ["Spin–orbit coupling may close or invert Cu₂ZnGeTe₄'s gap, which these edges don't allow for, so they may be out by a few tenths of an eV.", "Nothing tests how far the two crystals would react in time, or whether this interface could be grown. Other faces, endings or oxygen contents can give very different values."], "caution": "Some of these results are doubtful; see the notes after them.", "substrate": {"formula": "Sb2AsS2", "space_group": "C2/m", "lattice_lengths_A": [10.871, 3.943, 12.561], "face": "(20-1)", "cells_in_the_ending": 1, "outer_planes_before_relaxing": "Sb₂AsS, S at 0.5 Å, SbAsS₂ at 2.6 Å, Sb at 2.9 Å", "on_the_relaxed_bare_face": "each element's outermost atom lies at a depth of 0.0 Å for Sb, 0.2 Å for S and 0.2 Å for As", "hse06_gap_eV": 0.61, "r2scan_rvv10_gap_without_spin_orbit_coupling_eV": 0.35, "spin_orbit_coupling_included": true, "bare_ionisation_energy_eV": 4.52, "bare_electron_affinity_eV": 3.92}, "film": {"formula": "Cu2ZnGeTe4", "space_group": "I-4", "lattice_lengths_A": [5.994, 5.994, 11.93], "face": "(100)", "cells_in_the_ending": 1, "outer_planes_before_relaxing": "Te₂, Cu₂ZnGe at 1.6 Å, Te₄ at 3.1 Å (the cut goes through a plane of Te₄, and leaves it partly filled, with Te₂)", "on_the_relaxed_bare_face": "each element's outermost atom lies at a depth of 0.0 Å for Te, 1.6 Å for Zn, 1.7 Å for Ge and 1.9 Å for Cu", "note": "The lattice lengths are the unstrained crystal's, and the bare levels the strained film's.", "hse06_gap_eV": 0.39, "r2scan_rvv10_gap_without_spin_orbit_coupling_eV": 0.04, "spin_orbit_coupling_included": true, "bare_ionisation_energy_eV": 4.65, "bare_electron_affinity_eV": 4.26}, "fit": "2 cells of Cu₂ZnGeTe₄(100) on 3 of Sb₂AsS₂(20-1), with [010] along [010], in 135.3 Å² and 278 atoms; the film is strained by −1.3% and −4.1% in the plane and +3.4% along its normal", "values": {"valence_offset_eV": -0.24, "conduction_offset_eV": -0.46, "work_of_separation_J_per_m2": 0.2, "shortest_distance_across_A": 3.33, "interface_dipole_eV": -0.12, "alignment": "staggered (type II), with the lower conduction edge in Cu₂ZnGeTe₄ and the higher valence edge in Sb₂AsS₂"}, "standard_errors": {"valence_offset_eV": 0.2, "conduction_offset_eV": 0.2, "interface_dipole_eV": 0.2}, "definitions": {"valence_offset_eV": "The film's valence edge less the substrate's.", "conduction_offset_eV": "The film's conduction edge less the substrate's.", "work_of_separation_J_per_m2": "The energy to part the interface into two relaxed slabs, with the film still strained.", "shortest_distance_across_A": "The shortest distance between an atom of the substrate and one of the film.", "interface_dipole_eV": "How far joining raises the film's levels against the substrate's, from where a common vacuum level puts them.", "standard_errors": "Rough allowances for tied endings, a field in a slab, charge in r²SCAN's bands or a semimetal's gap on the k-mesh. They aren't statistical, and leave out the method's own error."}, "search": ["the learned potential PET-MAD, with D3's dispersion, relaxed 32 placings of 2 pairs of endings, and has a work of separation of 0.20 J/m² for this one", "Sb₂AsS₂ ends, before relaxing and in one cell of its face, in Sb₂AsS, S at 0.5 Å, SbAsS₂ at 2.6 Å, Sb at 2.9 Å", "Cu₂ZnGeTe₄ ends, before relaxing and in one cell of its face, in Te₂, Cu₂ZnGe at 1.6 Å, Te₄ at 3.1 Å (the cut goes through a plane of Te₄, and leaves it partly filled, with Te₂)"], "other_endings": ["in the same DFT with Cu₂ZnGeTe₄ ending in another arrangement of the same planes, which ranks 0.10 J/m² behind: valence offset −0.51 eV, conduction offset −0.72 eV, dipole +0.15 eV and work of separation 0.22 J/m², with a bare ionisation energy of 5.18 eV for Cu₂ZnGeTe₄ and Te–Sb nearest across (its joined cell's furthest atom, of Cu, moved 0.98 Å; less sure, for charge in r²SCAN's own bands)"], "bonding": "shortest distance across 3.33 Å (Te–As, the film's atom first); contacts within 1.17 times their covalent radii and 0.7 Å of both atoms' shortest: none", "structure": {"cell_A": [[-11.83, 0.0, 0.0], [-5.915, -11.437, 0.0], [0.0, 0.0, 67.2]], "symbols": "Sb S As Sb S S Sb As S Sb Sb S As Sb S S Sb As S Sb Sb S As Sb S S Sb As S Sb Sb S As Sb S S Sb As S Sb Sb S As Sb S S Sb As S Sb Sb S As Sb S S Sb As S Sb Sb S As Sb S S Sb As S Sb Sb S As Sb S S Sb As S Sb Sb S As Sb S S Sb As S Sb Sb S As Sb S S Sb As S Sb Sb S As Sb S S Sb As S Sb Sb S As Sb S S Sb As S Sb Sb S As Sb S S Sb As S Sb Sb S As Sb S S Sb As S Sb Sb S As Sb S S Sb As S Sb Te Te Cu Cu Zn Ge Te Te Te Te Cu Cu Zn Ge Te Te Te Te Cu Cu Zn Ge Te Te Te Te Cu Cu Zn Ge Te Te Te Te Cu Cu Zn Ge Te Te Te Te Cu Cu Zn Ge Te Te Te Te Cu Cu Zn Ge Te Te Te Te Cu Cu Zn Ge Te Te Te Te Cu Cu Zn Ge Te Te Te Te Cu Cu Zn Ge Te Te Te Te Cu Cu Zn Ge Te Te Te Te Cu Cu Zn Ge Te Te Te Te Cu Cu Zn Ge Te Te Te Te Cu Cu Zn Ge Te Te Te Te Cu Cu Zn Ge Te Te Te Te Cu Cu Zn Ge Te Te", "substrate_atoms": 150, "positions_from_the_learned_potential_A": [[-11.84, -8.2, 7.52], [-13.8, -11.09, 7.7], [-13.81, -6.39, 7.72], [-1.97, -1.64, 7.72], [-11.83, -3.49, 7.96], [-11.83, -8.93, 9.87], [-13.8, -10.78, 10.11], [-13.81, -6.03, 10.11], [-1.97, -1.34, 10.14], [-11.84, -4.21, 10.34], [-13.8, -8.1, 12.89], [-11.83, -11.0, 13.13], [-11.83, -6.28, 13.14], [-11.83, -1.57, 13.15], [-1.97, -3.41, 13.41], [-13.8, -8.81, 15.29], [-11.83, -10.66, 15.55], [-11.83, -5.95, 15.56], [-11.83, -1.23, 15.57], [-13.8, -4.12, 15.81], [-11.83, -7.99, 18.33], [-13.8, -10.88, 18.57], [-13.8, -6.17, 18.58], [-1.97, -1.45, 18.58], [-11.83, -3.3, 18.84], [-11.83, -8.7, 20.73], [-13.8, -10.55, 20.99], [-13.8, -5.83, 20.99], [-1.97, -1.12, 21.0], [-11.83, -4.01, 21.24], [-13.8, -7.88, 23.76], [-11.83, -10.77, 24.0], [-11.83, -6.05, 24.01], [-11.83, -1.34, 24.02], [-1.97, -3.19, 24.28], [-13.8, -8.59, 26.16], [-11.83, -10.43, 26.42], [-11.83, -5.72, 26.43], [-11.83, -1.0, 26.44], [-13.8, -3.9, 26.68], [-11.82, -7.8, 29.07], [-13.85, -10.67, 29.43], [-13.8, -5.99, 29.33], [-2.04, -1.28, 29.51], [-11.85, -3.1, 29.75], [-11.84, -8.49, 31.45], [-13.82, -10.32, 31.85], [-13.76, -5.75, 31.75], [-1.99, -0.88, 31.92], [-11.84, -3.88, 32.08], [-7.89, -8.2, 7.52], [-9.86, -11.09, 7.7], [-9.86, -6.39, 7.72], [-9.86, -1.64, 7.72], [-7.89, -3.49, 7.96], [-7.89, -8.93, 9.87], [-9.86, -10.78, 10.11], [-9.86, -6.03, 10.11], [-9.86, -1.34, 10.14], [-7.89, -4.21, 10.34], [-9.86, -8.1, 12.89], [-7.89, -11.0, 13.13], [-7.89, -6.28, 13.14], [-7.89, -1.57, 13.15], [-9.86, -3.41, 13.41], [-9.86, -8.81, 15.29], [-7.89, -10.66, 15.55], [-7.89, -5.95, 15.56], [-7.89, -1.23, 15.57], [-9.86, -4.12, 15.81], [-7.89, -7.99, 18.33], [-9.86, -10.88, 18.57], [-9.86, -6.17, 18.58], [-9.86, -1.45, 18.58], [-7.89, -3.3, 18.84], [-7.89, -8.7, 20.73], [-9.86, -10.55, 20.99], [-9.86, -5.83, 20.99], [-9.86, -1.12, 21.0], [-7.89, -4.01, 21.24], [-9.86, -7.88, 23.76], [-7.89, -10.77, 24.0], [-7.89, -6.05, 24.01], [-7.89, -1.34, 24.02], [-9.86, -3.19, 24.28], [-9.86, -8.59, 26.16], [-7.89, -10.43, 26.42], [-7.89, -5.72, 26.43], [-7.89, -1.0, 26.44], [-9.86, -3.9, 26.68], [-7.87, -7.78, 29.2], [-9.84, -10.69, 29.42], [-9.86, -5.97, 29.39], [-9.86, -1.18, 29.52], [-7.86, -3.1, 29.74], [-7.9, -8.48, 31.58], [-9.93, -10.35, 31.86], [-9.87, -5.7, 31.79], [-9.84, -0.87, 31.93], [-7.89, -3.9, 32.1], [-15.78, -8.2, 7.52], [-5.92, -11.09, 7.7], [-5.92, -6.39, 7.72], [-5.91, -1.64, 7.72], [-3.94, -3.49, 7.96], [-15.77, -8.93, 9.87], [-5.92, -10.78, 10.11], [-5.92, -6.03, 10.11], [-5.91, -1.34, 10.14], [-3.95, -4.21, 10.34], [-5.92, -8.1, 12.89], [-15.77, -11.0, 13.13], [-3.94, -6.28, 13.14], [-3.94, -1.57, 13.15], [-5.92, -3.41, 13.41], [-5.92, -8.81, 15.29], [-15.77, -10.66, 15.55], [-3.94, -5.95, 15.56], [-3.94, -1.23, 15.57], [-5.92, -4.12, 15.81], [-15.77, -7.99, 18.33], [-5.92, -10.88, 18.57], [-5.92, -6.17, 18.58], [-5.92, -1.45, 18.58], [-3.94, -3.3, 18.84], [-15.77, -8.7, 20.73], [-5.92, -10.55, 20.99], [-5.92, -5.83, 20.99], [-5.92, -1.12, 21.0], [-3.94, -4.01, 21.24], [-5.92, -7.88, 23.76], [-15.77, -10.77, 24.0], [-3.94, -6.05, 24.01], [-3.94, -1.34, 24.02], [-5.92, -3.19, 24.28], [-5.92, -8.59, 26.16], [-15.77, -10.43, 26.42], [-3.94, -5.72, 26.43], [-3.94, -1.0, 26.44], [-5.92, -3.9, 26.68], [-15.77, -7.82, 29.23], [-5.89, -10.66, 29.43], [-5.88, -5.97, 29.49], [-5.87, -1.33, 29.5], [-3.95, -3.08, 29.7], [-15.77, -8.47, 31.63], [-5.97, -10.33, 31.85], [-5.9, -5.71, 31.91], [-5.91, -0.89, 31.9], [-3.87, -3.95, 32.26], [-5.01, -2.35, 59.47], [-3.1, -0.28, 59.68], [-7.89, -5.87, 57.66], [-9.57, -10.2, 57.78], [-7.11, -1.23, 58.04], [-9.53, -4.17, 57.93], [-8.65, -8.12, 56.67], [-5.68, -5.23, 56.62], [-5.71, -11.01, 56.56], [-8.56, -2.42, 56.25], [-10.17, -0.93, 54.99], [-7.05, -3.92, 54.91], [-10.16, -6.71, 55.01], [-7.16, -9.53, 54.98], [-5.67, -2.39, 53.47], [-8.7, -11.01, 53.43], [-8.56, -5.3, 53.41], [-5.67, -8.11, 53.37], [-7.15, -6.72, 51.87], [-10.11, -9.56, 51.87], [-7.15, -0.97, 51.87], [-10.11, -3.85, 51.87], [-8.63, -8.11, 50.37], [-5.74, -5.3, 50.33], [-17.43, -11.01, 50.31], [-8.63, -2.4, 50.27], [-10.11, -1.0, 48.77], [-7.15, -3.84, 48.77], [-10.11, -6.69, 48.77], [-7.15, -9.57, 48.77], [-5.67, -2.39, 47.27], [-8.7, -11.01, 47.23], [-8.56, -5.3, 47.21], [-5.67, -8.11, 47.17], [-7.15, -6.72, 45.67], [-10.11, -9.56, 45.67], [-7.15, -0.97, 45.67], [-10.11, -3.85, 45.67], [-8.63, -8.11, 44.17], [-5.74, -5.3, 44.13], [-17.43, -11.01, 44.11], [-8.63, -2.4, 44.07], [-10.11, -1.0, 42.57], [-7.15, -3.84, 42.57], [-10.11, -6.69, 42.57], [-7.15, -9.57, 42.57], [-5.67, -2.39, 41.07], [-8.7, -11.01, 41.04], [-8.56, -5.3, 41.01], [-5.67, -8.11, 40.97], [-7.12, -6.67, 39.48], [-10.21, -9.64, 39.55], [-7.14, -1.04, 39.45], [-10.16, -3.86, 39.42], [-8.71, -8.14, 38.21], [-5.63, -5.31, 37.98], [-17.43, -10.93, 37.82], [-8.67, -2.37, 37.78], [-9.29, -0.08, 36.7], [-7.63, -4.43, 36.77], [-10.27, -7.21, 36.34], [-7.69, -9.89, 36.55], [-8.26, -5.99, 34.95], [-6.34, -8.06, 35.0], [-10.93, -2.35, 59.47], [-9.02, -0.28, 59.68], [-13.81, -5.87, 57.66], [-15.48, -10.2, 57.78], [-1.19, -1.23, 58.04], [-3.62, -4.17, 57.93], [-14.57, -8.12, 56.67], [-11.59, -5.23, 56.62], [-11.62, -11.01, 56.56], [-2.64, -2.42, 56.25], [-4.26, -0.93, 54.99], [-12.96, -3.92, 54.91], [-4.24, -6.71, 55.01], [-13.08, -9.53, 54.98], [-11.58, -2.39, 53.47], [-14.62, -11.01, 53.43], [-14.47, -5.3, 53.41], [-11.59, -8.11, 53.37], [-13.07, -6.72, 51.87], [-16.02, -9.56, 51.87], [-1.24, -0.97, 51.87], [-4.19, -3.85, 51.87], [-14.54, -8.11, 50.37], [-11.66, -5.3, 50.33], [-11.52, -11.01, 50.31], [-2.72, -2.4, 50.27], [-4.19, -1.0, 48.77], [-13.07, -3.84, 48.77], [-4.19, -6.69, 48.77], [-13.07, -9.57, 48.77], [-11.58, -2.39, 47.27], [-14.62, -11.01, 47.23], [-14.47, -5.3, 47.21], [-11.59, -8.11, 47.17], [-13.07, -6.72, 45.67], [-16.02, -9.56, 45.67], [-1.24, -0.97, 45.67], [-4.19, -3.85, 45.67], [-14.54, -8.11, 44.17], [-11.66, -5.3, 44.13], [-11.52, -11.01, 44.11], [-2.72, -2.4, 44.07], [-4.19, -1.0, 42.57], [-13.07, -3.84, 42.57], [-4.19, -6.69, 42.57], [-13.07, -9.57, 42.57], [-11.58, -2.39, 41.07], [-14.62, -11.01, 41.04], [-14.47, -5.3, 41.01], [-11.59, -8.11, 40.97], [-13.03, -6.67, 39.43], [-16.04, -9.56, 39.49], [-1.13, -0.93, 39.46], [-4.15, -3.78, 39.47], [-14.56, -8.14, 38.02], [-11.61, -5.35, 37.78], [-11.58, -11.02, 37.92], [-2.67, -2.29, 37.84], [-3.47, -0.09, 36.77], [-13.57, -4.27, 36.62], [-4.26, -6.88, 36.33], [-13.47, -9.95, 36.41], [-2.83, -5.46, 34.76], [-11.9, -8.56, 34.84]], "relaxed_positions_A": [[-11.84, -8.2, 7.52], [-13.8, -11.09, 7.7], [-13.81, -6.39, 7.72], [-1.97, -1.64, 7.72], [-11.83, -3.49, 7.96], [-11.83, -8.93, 9.87], [-13.8, -10.78, 10.11], [-13.81, -6.03, 10.11], [-1.97, -1.34, 10.14], [-11.84, -4.21, 10.34], [-13.8, -8.1, 12.89], [-11.83, -11.0, 13.13], [-11.83, -6.28, 13.14], [-11.83, -1.57, 13.15], [-1.97, -3.41, 13.41], [-13.8, -8.81, 15.29], [-11.83, -10.66, 15.55], [-11.83, -5.95, 15.56], [-11.83, -1.23, 15.57], [-13.8, -4.12, 15.81], [-11.83, -7.99, 18.33], [-13.8, -10.88, 18.57], [-13.8, -6.17, 18.58], [-1.97, -1.45, 18.58], [-11.83, -3.3, 18.84], [-11.83, -8.7, 20.73], [-13.8, -10.55, 20.99], [-13.8, -5.83, 20.99], [-1.97, -1.12, 21.0], [-11.83, -4.01, 21.24], [-13.8, -7.88, 23.76], [-11.83, -10.77, 24.0], [-11.83, -6.05, 24.01], [-11.83, -1.34, 24.02], [-1.97, -3.19, 24.28], [-13.8, -8.59, 26.16], [-11.83, -10.43, 26.42], [-11.83, -5.72, 26.43], [-11.83, -1.0, 26.44], [-13.8, -3.9, 26.68], [-11.82, -7.76, 29.09], [-13.81, -10.66, 29.48], [-13.8, -5.95, 29.31], [-1.98, -1.18, 29.51], [-11.83, -3.06, 29.76], [-11.83, -8.46, 31.49], [-13.81, -10.29, 31.88], [-13.78, -5.71, 31.72], [-1.98, -0.85, 31.93], [-11.85, -3.86, 32.08], [-7.89, -8.2, 7.52], [-9.86, -11.09, 7.7], [-9.86, -6.39, 7.72], [-9.86, -1.64, 7.72], [-7.89, -3.49, 7.96], [-7.89, -8.93, 9.87], [-9.86, -10.78, 10.11], [-9.86, -6.03, 10.11], [-9.86, -1.34, 10.14], [-7.89, -4.21, 10.34], [-9.86, -8.1, 12.89], [-7.89, -11.0, 13.13], [-7.89, -6.28, 13.14], [-7.89, -1.57, 13.15], [-9.86, -3.41, 13.41], [-9.86, -8.81, 15.29], [-7.89, -10.66, 15.55], [-7.89, -5.95, 15.56], [-7.89, -1.23, 15.57], [-9.86, -4.12, 15.81], [-7.89, -7.99, 18.33], [-9.86, -10.88, 18.57], [-9.86, -6.17, 18.58], [-9.86, -1.45, 18.58], [-7.89, -3.3, 18.84], [-7.89, -8.7, 20.73], [-9.86, -10.55, 20.99], [-9.86, -5.83, 20.99], [-9.86, -1.12, 21.0], [-7.89, -4.01, 21.24], [-9.86, -7.88, 23.76], [-7.89, -10.77, 24.0], [-7.89, -6.05, 24.01], [-7.89, -1.34, 24.02], [-9.86, -3.19, 24.28], [-9.86, -8.59, 26.16], [-7.89, -10.43, 26.42], [-7.89, -5.72, 26.43], [-7.89, -1.0, 26.44], [-9.86, -3.9, 26.68], [-7.88, -7.75, 29.2], [-9.85, -10.66, 29.48], [-9.86, -5.94, 29.4], [-9.86, -1.2, 29.52], [-7.88, -3.07, 29.75], [-7.9, -8.45, 31.6], [-9.88, -10.3, 31.89], [-9.88, -5.67, 31.81], [-9.86, -0.86, 31.93], [-7.9, -3.86, 32.1], [-15.78, -8.2, 7.52], [-5.92, -11.09, 7.7], [-5.92, -6.39, 7.72], [-5.91, -1.64, 7.72], [-3.94, -3.49, 7.96], [-15.77, -8.93, 9.87], [-5.92, -10.78, 10.11], [-5.92, -6.03, 10.11], [-5.91, -1.34, 10.14], [-3.95, -4.21, 10.34], [-5.92, -8.1, 12.89], [-15.77, -11.0, 13.13], [-3.94, -6.28, 13.14], [-3.94, -1.57, 13.15], [-5.92, -3.41, 13.41], [-5.92, -8.81, 15.29], [-15.77, -10.66, 15.55], [-3.94, -5.95, 15.56], [-3.94, -1.23, 15.57], [-5.92, -4.12, 15.81], [-15.77, -7.99, 18.33], [-5.92, -10.88, 18.57], [-5.92, -6.17, 18.58], [-5.92, -1.45, 18.58], [-3.94, -3.3, 18.84], [-15.77, -8.7, 20.73], [-5.92, -10.55, 20.99], [-5.92, -5.83, 20.99], [-5.92, -1.12, 21.0], [-3.94, -4.01, 21.24], [-5.92, -7.88, 23.76], [-15.77, -10.77, 24.0], [-3.94, -6.05, 24.01], [-3.94, -1.34, 24.02], [-5.92, -3.19, 24.28], [-5.92, -8.59, 26.16], [-15.77, -10.43, 26.42], [-3.94, -5.72, 26.43], [-3.94, -1.0, 26.44], [-5.92, -3.9, 26.68], [-15.78, -7.76, 29.19], [-5.92, -10.65, 29.48], [-5.91, -5.94, 29.46], [-5.92, -1.22, 29.52], [-3.94, -3.07, 29.77], [-15.77, -8.45, 31.6], [-5.93, -10.3, 31.89], [-5.91, -5.68, 31.88], [-5.91, -0.87, 31.93], [-3.91, -3.88, 32.09], [-5.01, -2.36, 59.5], [-3.1, -0.28, 59.7], [-7.89, -5.88, 57.68], [-9.56, -10.2, 57.81], [-7.1, -1.24, 58.07], [-9.52, -4.18, 57.95], [-8.64, -8.13, 56.69], [-5.67, -5.24, 56.65], [-5.7, -11.01, 56.58], [-8.55, -2.43, 56.28], [-10.16, -0.94, 55.02], [-7.04, -3.93, 54.94], [-10.15, -6.72, 55.03], [-7.16, -9.54, 55.01], [-5.66, -2.4, 53.49], [-8.69, -11.02, 53.46], [-8.55, -5.3, 53.43], [-5.67, -8.12, 53.39], [-7.14, -6.73, 51.9], [-10.1, -9.57, 51.89], [-7.14, -0.98, 51.89], [-10.1, -3.86, 51.89], [-8.62, -8.12, 50.4], [-5.74, -5.3, 50.36], [-17.43, -11.02, 50.33], [-8.63, -2.4, 50.29], [-10.1, -1.01, 48.8], [-7.14, -3.85, 48.8], [-10.1, -6.7, 48.8], [-7.14, -9.57, 48.8], [-5.66, -2.4, 47.3], [-8.69, -11.02, 47.26], [-8.55, -5.3, 47.23], [-5.67, -8.12, 47.2], [-7.14, -6.73, 45.7], [-10.1, -9.57, 45.7], [-7.14, -0.98, 45.7], [-10.1, -3.86, 45.7], [-8.62, -8.12, 44.2], [-5.74, -5.3, 44.16], [-17.43, -11.02, 44.14], [-8.63, -2.4, 44.1], [-10.1, -1.01, 42.6], [-7.14, -3.85, 42.6], [-10.1, -6.7, 42.6], [-7.14, -9.57, 42.6], [-5.66, -2.4, 41.1], [-8.69, -11.02, 41.06], [-8.55, -5.3, 41.04], [-5.67, -8.12, 41.0], [-7.11, -6.68, 39.49], [-10.21, -9.65, 39.55], [-7.08, -0.99, 39.46], [-10.07, -3.8, 39.5], [-8.7, -8.16, 38.21], [-5.65, -5.3, 37.96], [-17.47, -10.97, 37.84], [-8.6, -2.37, 37.78], [-9.38, -0.17, 36.76], [-7.61, -4.41, 36.71], [-10.2, -7.01, 36.43], [-7.71, -9.92, 36.53], [-8.22, -5.98, 34.92], [-6.29, -8.1, 35.02], [-10.92, -2.36, 59.5], [-9.01, -0.28, 59.7], [-13.8, -5.88, 57.68], [-15.48, -10.2, 57.81], [-1.18, -1.24, 58.07], [-3.61, -4.18, 57.95], [-14.56, -8.13, 56.69], [-11.58, -5.24, 56.65], [-11.62, -11.01, 56.58], [-2.63, -2.43, 56.28], [-4.25, -0.94, 55.02], [-12.95, -3.93, 54.94], [-4.24, -6.72, 55.03], [-13.07, -9.54, 55.01], [-11.58, -2.4, 53.49], [-14.61, -11.02, 53.46], [-14.47, -5.3, 53.43], [-11.58, -8.12, 53.39], [-13.06, -6.73, 51.9], [-16.02, -9.57, 51.89], [-1.23, -0.98, 51.89], [-4.19, -3.86, 51.89], [-14.54, -8.12, 50.4], [-11.65, -5.3, 50.36], [-11.51, -11.02, 50.33], [-2.71, -2.4, 50.29], [-4.19, -1.01, 48.8], [-13.06, -3.85, 48.8], [-4.19, -6.7, 48.8], [-13.06, -9.57, 48.8], [-11.58, -2.4, 47.3], [-14.61, -11.02, 47.26], [-14.47, -5.3, 47.23], [-11.58, -8.12, 47.2], [-13.06, -6.73, 45.7], [-16.02, -9.57, 45.7], [-1.23, -0.98, 45.7], [-4.19, -3.86, 45.7], [-14.54, -8.12, 44.2], [-11.65, -5.3, 44.16], [-11.51, -11.02, 44.14], [-2.71, -2.4, 44.1], [-4.19, -1.01, 42.6], [-13.06, -3.85, 42.6], [-4.19, -6.7, 42.6], [-13.06, -9.57, 42.6], [-11.58, -2.4, 41.1], [-14.61, -11.02, 41.06], [-14.47, -5.3, 41.04], [-11.58, -8.12, 41.0], [-13.01, -6.67, 39.49], [-16.14, -9.66, 39.56], [-1.16, -0.98, 39.47], [-4.16, -3.8, 39.5], [-14.61, -8.17, 38.25], [-11.53, -5.31, 37.96], [-11.56, -10.96, 37.84], [-2.7, -2.34, 37.81], [-3.47, -0.16, 36.75], [-13.5, -4.36, 36.8], [-4.3, -7.02, 36.5], [-13.64, -9.9, 36.54], [-2.39, -5.88, 35.02], [-12.29, -8.05, 35.03]], "largest_force_eV_per_A": 0.065}, "notes_on_the_results": {"known_limit": "Our DFT code often warns that a k-mesh, which is shifted off Γ, lacks the crystal's symmetry. For 107 bulk crystals with that warning, the HSE06 gaps were within 0.1 eV of VASP's. Its effect on the slabs is untested. ", "warnings": ["Cu₂ZnGeTe₄'s bare levels, and so the dipole, are those of its partly filled plane, and may be far from a real surface's. So may the line-up, where the crystals hardly bond.", "In r²SCAN's narrower gaps the two crystals' bands overlap, so charge that passes between them may make the offsets too small."]}, "run_times": ["structure search with the learned potential PET-MAD and D3 (278 atoms): 995 s on 16 vCPUs (AMD EPYC).", "r²SCAN+rVV10 potentials and edges of a bulk crystal in our DFT code, 2 runs (8 to 10 atoms): 7 to 10 s each on 16 vCPUs (AMD EPYC).", "HSE06 band edges of a bulk crystal in our DFT code, 2 runs (8 to 10 atoms): 13 to 16 s each on 16 vCPUs (AMD EPYC).", "r²SCAN+rVV10 relaxation of a slab in our DFT code, 2 runs (278 atoms): 676 to 2,603 s each on 60 vCPUs (AMD EPYC, Intel Xeon).", "r²SCAN+rVV10 single point of a slab in our DFT code, 2 runs (278 atoms): 288 to 538 s each on 60 vCPUs (AMD EPYC, Intel Xeon).", "r²SCAN+rVV10 relaxation of a slab in our DFT code, 3 runs (128 to 150 atoms): 224 to 480 s each on 16 vCPUs (AMD EPYC, Intel Xeon).", "r²SCAN+rVV10 single point of a slab in our DFT code, 3 runs (128 to 150 atoms): 106 to 159 s each on 16 vCPUs (AMD EPYC, Intel Xeon).", "r²SCAN+rVV10 relaxation of a slab in our DFT code, with no result as it stopped with an error, 4 runs: 426 to 611 s each on 16 vCPUs (AMD EPYC).", "r²SCAN+rVV10 single point of a slab in our DFT code, with no result as it stopped with an error, 4 runs: 514 to 717 s each on 16 vCPUs (AMD EPYC, Intel Xeon)."]}